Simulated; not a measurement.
{"property": "nucleation of a metal on a surface: a small cluster, flat against heaped", "metal": "Ta", "atoms": 3, "substrate": "α-cristobalite SiO₂(101) with 4.9 F per nm²", "series": ["Ta clusters on α-cristobalite SiO₂(101) with 4.9 F per nm², by the number of atoms", "Clusters of 3 atoms on α-cristobalite SiO₂(101) with 4.9 F per nm², by the metal", "Clusters of 3 Ta atoms, by the substrate"], "slab": "The slab was cut from the bulk crystal, with two sheets of tetrahedra. Its lowest layers are held at the bulk's places, and their cut bonds are capped with H. Its top was annealed with the learned potential PET-MAD-S 1.6, and r²SCAN+rVV10 then chose among several forms. Its cell has 104 atoms.", "method": "Plane-wave PAW DFT, with a dipole correction, a 2×2 k-mesh and 0.03 eV of Gaussian smearing, from which the energies are extrapolated to none. r²SCAN+rVV10 (cutoff 570 eV) chose the structures. PBEsol (510 eV) and rev-vdW-DF2 (510 eV) relaxed those again wherever they give a value, with no wider search. All are on r²SCAN+rVV10's lattice. In the DFT code each final energy had a search for lower electronic states with collinear spins, which doesn't try every magnetic order. There is no spin–orbit, zero-point or thermal term, and no vibrations were calculated. The free atom is in each method's lowest state, which needn't be the real atom's.", "search": "The learned potentials PET-MAD-S v1.6.0 and PET-OMat-S v1.0.0 (with D3) and a third one relaxed 370 random, grown and altered starts, and any that split or came within 4.3 Å of its periodic image was dropped. r²SCAN+rVV10 at 450 eV on a 1×1 k-mesh shifted off Γ began to relax 20 of their low structures, and went on with 9, of which 3 had the full settings. A potential also chose some of the relaxations' steps, but every structure here ends on DFT's own forces (at most 0.06 eV/Å, or 0.08 in the other relaxed methods).", "definitions": "A cluster is heaped if an atom sits on top of others, or stands over 1.2 Å above one and clearly further from the slab, so an upright one counts. Any other is called flat, and can be tilted, puckered or even three-dimensional. Either may be a saddle. One under which a bond of the slab has parted counts apart, as reacted. Reactions, alloying and defects weren't searched for. But for their difference, the energies are of the lower of flat and heaped, and a positive binding is a gain.", "known_errors": "This method missed our own marks against measurements. In r²SCAN+rVV10, dimers' binding on metals had a median error of 47% (0.09 eV; always guessing the measured median gives 34%), too strong in 6 of 14, with the right sign in 10 of 11 changes over 0.1 eV. Lone atoms' binding, nearly all on metals, had a median error of 26% (0.53 eV; always guessing the measured median gives 15%), too strong in 21 of 26, with the right sign in 48 of 62 changes over 0.1 eV. Whether the flat cluster of six is the lower gave the observed wetting in 50 of 59 pairs, and wrongly said 'wets' in 9 and 'does not wet' in 0, while guessing that metals alone are wetted gets 50. No nitride, silica or passivated face was among these. A search of twice the effort from another seed, on 25 random pairs of this sort, ended over 0.1 eV lower for 8 of 129 structures and as much higher for 1 (by at most 1.2 eV, or 11% of that one's binding against free atoms). It found 6 forms that the first hadn't, and missed 3. With a denser mesh (and a metal one layer thicker) or a wider sheet, the binding per atom of 12 clusters of four against free atoms moved by at most 0.09 eV (2%). Heaped less flat moved by at most 0.11 eV (10% of its mean size), but for one case whose new search missed the lowest heap, by 2.0 eV.", "doubts": ["Some of these results are doubtful; see the notes after them."], "note": "Its flat form's atoms differ in height by 1.4 Å, so that form isn't a level layer.", "energies_eV": {"heaped less flat, for the whole cluster (positive if flat is lower)": {"r²SCAN+rVV10": 0.41, "PBEsol": 0.4, "rev-vdW-DF2": 0.23}, "binding per atom, against lone adatoms": {"r²SCAN+rVV10": 3.72, "PBEsol": 4.53, "rev-vdW-DF2": 3.93}, "binding of the last atom, against a lone adatom": {"r²SCAN+rVV10": 5.63, "PBEsol": 6.8, "rev-vdW-DF2": 5.9}, "energy per atom over the bulk metal": {"r²SCAN+rVV10": 4.36, "PBEsol": 4.3, "rev-vdW-DF2": 4.15}, "binding per atom, against free atoms": {"r²SCAN+rVV10": 3.95, "PBEsol": 4.63, "rev-vdW-DF2": 4.11}}, "agreement_on_the_sign": {"heaped less flat, for the whole cluster (positive if flat is lower)": "all 3 methods agree", "binding per atom, against lone adatoms": "all 3 methods agree"}, "reacted_over_the_lowest_intact_in_r²SCAN+rVV10_eV": -2.02, "structures_in_r²SCAN+rVV10": {"surface_cell_ang": [[12.86, 0.0], [-2.05, 12.69]], "flat": {"shape": "planar", "raised_atoms": 0, "distances_between_neighbours_ang": [2.44, 2.46, 2.49], "each_atom's_nearest_in_the_slab_ang": ["F 2.19", "O 2.23, Si 2.51, F 2.55", "O 2.35"], "heights_over_the_clean_slab's_highest_atom_but_H_ang": [1.0, -0.35, 0.66], "largest_move_of_a_slab_atom_but_H_ang": 1.24, "bader_charge_e": 1.29, "atoms'_Hirshfeld_moments_muB": [-0.1, -0.1, 1.2], "moment_of_the_cell_muB": 1.0, "highest_filled_and_lowest_empty_level_on_the_mesh_from_the_vacuum_eV": [-3.92, -2.78], "binding_within_the_cluster_lifted_off_and_frozen_eV": 9.18, "binding_of_that_frozen_cluster_to_the_slab_eV": 2.67, "distance_to_its_periodic_image_ang": 10.4, "atoms_from_its_middle_ang": ["Ta -0.70 1.08 0.57", "Ta 1.16 0.27 -0.79", "Ta -0.45 -1.35 0.22"], "nearest_slab_atoms_ang": ["F -1.62 2.42 -0.90", "O 0.33 0.02 -2.85", "O -0.98 -2.33 -1.84", "Si -0.71 1.34 -2.08", "F 3.14 -1.33 -0.97", "F 2.98 2.21 -0.53", "Si 0.11 -1.59 -2.86", "F -2.34 -3.93 -0.47", "O 1.55 -2.38 -2.80", "Si 3.06 -1.98 -2.45"]}, "heaped": {"shape": "planar", "raised_atoms": 1, "distances_between_neighbours_ang": [2.45, 2.45, 2.46], "each_atom's_nearest_in_the_slab_ang": ["Si 3.25", "F 2.09", "O 2.30, Si 2.51"], "heights_over_the_clean_slab's_highest_atom_but_H_ang": [1.65, 1.56, 0.38], "largest_move_of_a_slab_atom_but_H_ang": 1.52, "bader_charge_e": 1.21, "atoms'_Hirshfeld_moments_muB": [0.2, 0.4, 0.4], "moment_of_the_cell_muB": 1.0, "highest_filled_and_lowest_empty_level_on_the_mesh_from_the_vacuum_eV": [-3.88, -2.89], "binding_within_the_cluster_lifted_off_and_frozen_eV": 9.31, "binding_of_that_frozen_cluster_to_the_slab_eV": 2.13, "distance_to_its_periodic_image_ang": 10.5, "atoms_from_its_middle_ang": ["Ta 0.70 1.14 0.46", "Ta 0.45 -1.29 0.36", "Ta -1.15 0.15 -0.82"], "nearest_slab_atoms_ang": ["F 1.82 -1.74 -1.15", "O -0.59 0.38 -3.04", "Si 0.75 -0.65 -2.26", "F -3.11 1.90 -1.24", "F -3.16 -1.58 -1.74", "Si -1.76 0.28 -4.13", "O 2.02 0.36 -2.56"]}, "reacted": {"shape": "planar", "distances_between_neighbours_ang": [2.55, 2.56, 2.59], "each_atom's_nearest_in_the_slab_ang": ["F 1.92", "O 2.48, Si 2.48, F 2.56, Si 2.64", "F 1.88"], "heights_over_the_clean_slab's_highest_atom_but_H_ang": [-0.29, 0.0, 1.62], "slab_bonds_parted": {"F–Si": 2}, "largest_move_of_a_slab_atom_but_H_ang": 2.4, "bader_charge_e": 2.5, "atoms'_Hirshfeld_moments_muB": [0.3, 0.0, 0.7], "moment_of_the_cell_muB": 1.0, "highest_filled_and_lowest_empty_level_on_the_mesh_from_the_vacuum_eV": [-4.43, -3.19], "distance_to_its_periodic_image_ang": 10.4, "atoms_from_its_middle_ang": ["Ta 0.94 -0.89 -0.73", "Ta -0.22 1.40 -0.44", "Ta -0.72 -0.51 1.17"], "nearest_slab_atoms_ang": ["F -2.43 -1.18 0.79", "F 2.76 -0.93 -0.13", "O -0.49 -1.60 -2.29", "F 1.73 -3.19 -0.88", "O 0.89 2.42 -2.41", "Si -1.31 0.01 -2.19", "F -1.46 3.64 -0.64", "Si 2.07 1.42 -1.75", "O 2.49 0.27 -2.90", "Si -0.28 2.20 -3.53", "O 2.86 -2.33 -3.07", "Si 2.10 -3.56 -2.41", "O -0.86 0.71 -3.67"]}}, "lone_adatom": {"binding_against_the_free_atom_eV": {"r²SCAN+rVV10": 0.23, "PBEsol": 0.1, "rev-vdW-DF2": 0.18}, "in_r²SCAN+rVV10": {"each_atom's_nearest_in_the_slab_ang": ["F 3.10, O 3.45"], "heights_over_the_clean_slab's_highest_atom_but_H_ang": [1.34], "largest_move_of_a_slab_atom_but_H_ang": 0.04, "bader_charge_e": 0.11, "atoms'_Hirshfeld_moments_muB": [2.9], "moment_of_the_cell_muB": 3.0, "highest_filled_and_lowest_empty_level_on_the_mesh_from_the_vacuum_eV": [-4.72, -3.5]}}, "free_atom's_unpaired_electrons": {"r²SCAN+rVV10": 3.0, "PBEsol": 3.0, "rev-vdW-DF2": 3.0, "HSE06+D3(BJ)": 3.0}, "bulk_metal_cohesive_energy_eV": {"r²SCAN+rVV10": 8.3, "PBEsol": 8.93, "rev-vdW-DF2": 8.26}, "clean_slab_in_r²SCAN+rVV10": {"band_edges_from_the_vacuum_on_a_2x2_mesh_through_Gamma_eV": [-9.39, -2.32]}, "other_runs": "Those of the lone adatom, the clean slab and the other references are in this pair's record of two atoms, and each smaller cluster's in its own.", "notes_on_the_results": {"doubts": ["An atom of the heaped cluster of 2 lies 0.8 Å below the slab's highest atom but H, and so in the surface or a hollow of it.", "With 1, 2 and 3 Ta a reacted structure lies lower in r²SCAN+rVV10, so the intact ones that the energies use are only metastable.", "The program questioned the state or energy of the flat cluster of 2 in rev-vdW-DF2 (unconfirmed_state)."]}, "run_times": ["relaxations with a learned potential, and not DFT, 4 runs (107 atoms): 1 to 39 s each on one shared H100.", "search for a cluster's structures on the learned potential PET-MAD-S v1.6.0 (107 atoms): 692 s on 8 vCPUs (Intel Xeon).", "search for a cluster's structures on the learned potential PET-OMat-S v1.0.0 (107 atoms): 577 s on 8 vCPUs (Intel Xeon).", "r²SCAN+rVV10 points of a first look at a cluster, in the DFT code, 9 runs (107 atoms): 199 to 1,545 s each on 8 vCPUs (AMD EPYC, Intel Xeon).", "r²SCAN+rVV10 points of a first look at a cluster (first steps chosen on PET-MAD-S v1.6.0, corrected to them), in the DFT code, 5 runs (107 atoms): 292 to 1,187 s each on 8 vCPUs (AMD EPYC, Intel Xeon).", "r²SCAN+rVV10 points of a first look at a cluster (first steps chosen on PET-OMat-S v1.0.0, corrected to them), in the DFT code, 6 runs (107 atoms): 197 to 364 s each on 8 vCPUs (AMD EPYC).", "r²SCAN+rVV10 points that relax a cluster, in the DFT code, 6 runs (107 atoms): 282 to 1,287 s each on 8 vCPUs (AMD EPYC, Intel Xeon).", "r²SCAN+rVV10 points that relax a cluster (first steps chosen on PET-MAD-S v1.6.0, corrected to them), in the DFT code, 3 runs (107 atoms): 173 to 756 s each on 8 vCPUs (AMD EPYC, Intel Xeon).", "r²SCAN+rVV10 points that relax a cluster, with the search for lower states, in the DFT code, 3 runs (107 atoms): 822 to 1,430 s each on 16 vCPUs (AMD EPYC 9755, Intel Xeon).", "PBEsol points that relax a cluster, with the search for lower states, in the DFT code, 2 runs (107 atoms): 623 to 1,252 s each on 16 vCPUs (Intel Xeon).", "rev-vdW-DF2 points that relax a cluster, with the search for lower states, in the DFT code, 2 runs (107 atoms): 617 to 1,125 s each on 16 vCPUs (AMD EPYC, Intel Xeon).", "r²SCAN+rVV10 single points of a cluster lifted off its slab, with the search for lower states, in the DFT code, 2 runs (3 atoms): 190 to 829 s each on 8 vCPUs (AMD EPYC 9755)."]}